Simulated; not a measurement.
{"series": "Substitutional Os at the 1/2⟨111⟩ screw dislocation in bcc elements", "what_changes": "the host", "about": "These values are gathered from the members' own records, and the series may have further members that aren't given here. A pair of members is compared in the methods that have both. The methods disagree on it if two put it in opposite orders, each by more than any stated margin, and it's otherwise too close to tell if one is within that margin. Signs are counted likewise. A percentage is null where the mean size is within the margin. Agreement between methods doesn't show that they're right.", "quantities": [{"quantity": "the binding energy at the best place found, in eV (positive for attraction)", "methods_and_checks": ["Plane-wave PAW DFT, on periodic arrays of dislocations 1 to 4 nm apart. PBEsol relaxed the structures, or RPBE those of Fe, Co and Ni, and the other methods are single points. This kind of calculation narrowly missed its check against measurements. r²SCAN gave 9 of 13 bindings within a factor of 1.5 (median error 18%), while H in Al, N in Fe, O in Ta and Ag in Al were 36 to 70% too weak. Differences between like cases had 13 of 16 signs right, but a median error of 53%, where 50% was allowed. That covers only the hosts Al, Fe, Ni, Cu, Ag, Ta and W."], "members": [{"member": "Nb", "note": "Its record lists doubts.", "PBEsol": -0.07, "r²SCAN": -0.05, "RPBE": -0.05}, {"member": "Mo", "PBEsol": 0.47, "r²SCAN": 0.41, "RPBE": 0.43}, {"member": "Ta", "note": "Its record lists doubts.", "PBEsol": -0.06, "r²SCAN": -0.05, "RPBE": -0.03}, {"member": "W", "PBEsol": 0.66, "r²SCAN": 0.63, "RPBE": 0.62}], "agreement": {"margin": 0.03, "all methods": {"on_each_member's_sign": {"agree": 3, "disagree": 0, "too_close_to_tell": 1}, "on_each_pair's_order": {"agree": 5, "disagree": 0, "too_close_to_tell": 1}}, "r²SCAN against PBEsol": {"on_each_member's_sign": {"agree": 4, "disagree": 0}, "on_each_pair's_order": {"agree": 5, "disagree": 0, "too_close_to_tell": 1}, "mean_difference": -0.015, "mean_absolute_difference_as_percent_of_the_mean_size": 9.5, "mean_absolute_difference_in_changes_between_members_as_percent_of_their_mean_size": 10.3}, "RPBE against PBEsol": {"on_each_member's_sign": {"agree": 3, "disagree": 0, "too_close_to_tell": 1}, "on_each_pair's_order": {"agree": 5, "disagree": 0, "too_close_to_tell": 1}, "mean_difference": -0.0075, "mean_absolute_difference_as_percent_of_the_mean_size": 10.3, "mean_absolute_difference_in_changes_between_members_as_percent_of_their_mean_size": 9.9}}}]}